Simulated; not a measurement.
{"material": "Pm-3m ScAl₃(100) on P4/nmm SnO(001)", "family": "metals on semiconductors and insulators", "design": {"substrate": "SnO", "film": "ScAl3", "fit": 1}, "method": "One abrupt interface between two stoichiometric slabs in vacuum, at 0 K, with the film strained to the substrate. Indices are on the axes of each space group's standard setting. Each crystal was relaxed beforehand in r²SCAN+rVV10 in VASP. The learned potential PET-MAD ranked its faces and endings, and with D3 chose the arrangement, and but for magnetic metals and some other magnets set the film's thinning and inner displacements and each slab's far face, which DFT holds as they are. r²SCAN+rVV10 in our DFT code (PAW, 480 eV, dipole correction) relaxed up to 6 Å on each side of the interface, and the same atoms of each slab alone, for up to three pairs of endings. The values are those of the pair with the highest work of separation less the cost of its two cuts, which is the potential's less what the bare slabs gain in DFT. Band edges are those of the unstrained bulk crystals in HSE06, plus any spin–orbit shift from r²SCAN in VASP, lined up by the atoms' potentials in each slab's middle, and followed to the interface along any field there.", "check_against_measurements": {"summary": "The barriers were compared with published measurements on 249 pairs, whatever face was measured and with a pair's two barriers related by its measured gap, and were 0.45 eV off for electrons and 0.53 for holes (root mean square), with the largest misses on wide gaps. Their differences between two substrates under one metal beat predicting none, though for electrons only narrowly without the gaps of over 5 eV, but those between two metals on one substrate didn't: they were 0.44 eV off against 0.38, though 70% of those measured at 0.2 eV or more had the right sign. The works were compared with those of 62 pairs, mostly from liquid drops on ceramics or glass and then raised by 28% (the median by which the solid metals' calculated surface energies exceed their liquids' measured surface tensions), and were 0.76 J/m² too high on average, most of all on nitrides, SiC and diamond, and their differences were worse than predicting none (1.04 against 0.54 J/m²). The dipole is unchecked. Where two metals' barriers were calculated to differ by 0.65 eV or more, the measured difference was typically a third of that, so a ranking of metals is the calculation's, and may not hold in real contacts. The 25 electron barriers that were calculated at 0.6 eV or less, with 1.5 eV or more for holes, were 0.5 eV too low on average. About a fifth of the library was added after this comparison: most of its magnets, ordered alloys and semimetals, every crystal of over 24 atoms, and those with Pr, Nd or a noble gas. Eleven electron barriers with those metals, seven of them Cr's, were then 0.77 eV off, or 0.43 without Cr on BN, which was 2.2 eV too low. Three more were stopped unfinished.", "properties": {"electron barrier": {"bar": "missed, with an error in a change of substrate of 0.63 eV, against a bar of 0.40 and 1.31 for predicting no change", "least_change_taken_as_resolved": "0.65 eV"}, "hole barrier": {"bar": "missed, with an error in a change of substrate of 0.80 eV, against a bar of 0.40 and 1.71 for predicting no change", "least_change_taken_as_resolved": "0.8 eV"}}, "failed": {"a barrier's change between two metals on one substrate": "an error of 0.44 eV, against a bar of 0.40 and 0.38 for predicting no change", "work of separation": "an error in a change of 1.04 J/m², against a bar of 0.45 and 0.54 for predicting no change"}}, "known_limit": "Against measurements of liquid metals on crystals with a gap, this method's works of separation did worse than predicting no change. They are those of ideal, clean faces, and can be many times the measured ones, above all on diamond, SiC and nitrides.", "warnings": ["Nothing tests how far the two crystals would react in time, or whether this interface could be grown. Other faces, endings or oxygen contents can give very different values."], "caution": "Some of these results are doubtful; see the notes after them.", "substrate": {"formula": "SnO", "space_group": "P4/nmm", "lattice_lengths_A": [3.797, 3.797, 4.771], "face": "(001)", "cells_in_the_ending": 1, "outer_planes_before_relaxing": "Sn, O₂ at 1.2 Å, Sn at 2.3 Å", "on_the_relaxed_bare_face": "each element's outermost atom lies at a depth of 0.0 Å for Sn and 1.2 Å for O", "hse06_gap_eV": 0.24, "r2scan_rvv10_gap_without_spin_orbit_coupling_eV": -0.01, "spin_orbit_coupling_included": true, "bare_ionisation_energy_eV": 4.37, "bare_electron_affinity_eV": 4.13}, "film": {"formula": "ScAl3", "space_group": "Pm-3m", "lattice_lengths_A": [4.079, 4.079, 4.079], "face": "(100)", "cells_in_the_ending": 1, "outer_planes_before_relaxing": "Al₂, ScAl at 2.0 Å", "on_the_relaxed_bare_face": "each element's outermost atom lies at a depth of 0.0 Å for Al and 2.0 Å for Sc", "note": "The lattice lengths are the unstrained crystal's, and the bare levels the strained film's.", "bare_work_function_eV": 4.55}, "fit": "4 cells of ScAl₃(100) on 5 of SnO(001), with [001] along [120], in 72.1 Å² and 148 atoms; the film is strained by +4.1% and +4.1% in the plane and −2.6% along its normal", "values": {"electron_barrier_eV": -0.06, "hole_barrier_eV": 0.3, "work_of_separation_J_per_m2": 0.89, "shortest_distance_across_A": 2.77, "interface_dipole_eV": 0.48}, "standard_errors": {"electron_barrier_eV": 0.2, "hole_barrier_eV": 0.2, "interface_dipole_eV": 0.2}, "definitions": {"electron_barrier_eV": "The substrate's conduction edge less the Fermi level.", "hole_barrier_eV": "The Fermi level less the substrate's valence edge.", "work_of_separation_J_per_m2": "The energy to part the interface into two relaxed slabs, with the film still strained.", "shortest_distance_across_A": "The shortest distance between an atom of the substrate and one of the film.", "interface_dipole_eV": "How far joining raises the film's levels against the substrate's, from where a common vacuum level puts them.", "standard_errors": "Rough allowances for tied endings, a field in a slab, charge in r²SCAN's bands or a semimetal's gap on the k-mesh. They aren't statistical, and leave out the method's own error."}, "search": ["the learned potential PET-MAD, with D3's dispersion, relaxed 32 placings of 2 pairs of endings, and has a work of separation of 0.89 J/m² for this one", "SnO ends, before relaxing and in one cell of its face, in Sn, O₂ at 1.2 Å, Sn at 2.3 Å", "ScAl₃ ends, before relaxing and in one cell of its face, in Al₂, ScAl at 2.0 Å"], "other_endings": ["in the same DFT with ScAl₃ ending in ScAl, Al₂ at 2.0 Å, which ranks 0.14 J/m² behind: electron barrier −0.23 eV, hole barrier 0.47 eV, dipole −0.01 eV and work of separation 0.75 J/m², with a bare work function of 3.89 eV for ScAl₃ and Sc–Sn nearest across (its joined cell's furthest atom, of O, moved 0.34 Å; less sure, for charge in r²SCAN's own bands and a negative barrier)"], "bonding": "shortest distance across 2.77 Å (Al–Sn, the film's atom first); contacts within 1.17 times their covalent radii and 0.7 Å of both atoms' shortest: Al–Sn 11.1 per nm² at 2.77–2.84 Å", "structure": {"cell_A": [[3.797, 7.594, 0.0], [-7.594, 3.797, 0.0], [0.0, 0.0, 48.0]], "symbols": "Sn O O Sn Sn O O Sn Sn O O Sn Sn O O Sn Sn O O Sn Sn O O Sn Sn O O Sn Sn O O Sn Sn O O Sn Sn O O Sn Sn O O Sn Sn O O Sn Sn O O Sn Sn O O Sn Sn O O Sn Sn O O Sn Sn O O Sn Sn O O Sn Sn O O Sn Sn O O Sn Sn O O Sn Sn O O Sn Sn O O Sn Sn O O Sn Sn O O Sn Sc Al Al Al Sc Al Al Al Sc Al Al Al Sc Al Al Al Sc Al Al Al Sc Al Al Al Sc Al Al Al Sc Al Al Al Sc Al Al Al Sc Al Al Al Sc Al Al Al Sc Al Al Al", "substrate_atoms": 100, "positions_from_the_learned_potential_A": [[-3.8, 5.7, 6.89], [-3.8, 3.8, 8.06], [-1.9, 5.7, 8.06], [-1.9, 3.8, 9.21], [-3.8, 5.7, 11.8], [-3.8, 3.8, 12.95], [-1.9, 5.7, 12.95], [-1.9, 3.8, 14.1], [-3.8, 5.7, 16.57], [-3.8, 3.8, 17.72], [-1.9, 5.7, 17.72], [-1.9, 3.8, 18.87], [-3.8, 5.7, 21.34], [-3.8, 3.8, 22.49], [-1.9, 5.7, 22.49], [-1.9, 3.8, 23.64], [-3.77, 5.74, 26.37], [-3.71, 3.76, 27.54], [-1.9, 5.69, 27.71], [-1.86, 3.74, 28.57], [-3.8, 9.5, 6.89], [-3.8, 7.6, 8.06], [-1.9, 9.5, 8.06], [-1.9, 7.6, 9.21], [-3.8, 9.49, 11.8], [-3.8, 7.59, 12.95], [-1.9, 9.49, 12.95], [-1.9, 7.59, 14.1], [-3.8, 9.49, 16.57], [-3.8, 7.59, 17.72], [-1.9, 9.49, 17.72], [-1.9, 7.59, 18.87], [-3.8, 9.49, 21.34], [-3.8, 7.59, 22.49], [-1.9, 9.49, 22.49], [-1.9, 7.59, 23.64], [-3.84, 9.51, 26.37], [-3.62, 7.64, 27.38], [-1.87, 9.58, 27.55], [-1.94, 7.64, 28.57], [-0.0, 1.9, 6.89], [-0.01, 0.0, 8.06], [-5.7, 5.7, 8.06], [-5.7, 3.8, 9.21], [-0.0, 1.9, 11.8], [0.0, 0.0, 12.95], [-5.7, 5.7, 12.95], [-5.7, 3.8, 14.1], [-0.0, 1.9, 16.57], [0.0, 0.0, 17.72], [-5.7, 5.7, 17.72], [-5.7, 3.8, 18.87], [-0.0, 1.9, 21.34], [0.0, 0.0, 22.49], [-5.7, 5.7, 22.49], [-5.7, 3.8, 23.64], [0.05, 1.88, 26.37], [-7.59, 3.8, 27.71], [-5.64, 5.52, 27.38], [-5.65, 3.83, 28.57], [-0.0, 5.7, 6.89], [-0.01, 3.8, 8.06], [1.89, 5.7, 8.06], [1.89, 3.8, 9.21], [-0.0, 5.7, 11.8], [-0.0, 3.8, 12.95], [1.9, 5.7, 12.95], [1.9, 3.8, 14.1], [-0.0, 5.7, 16.57], [-0.0, 3.8, 17.72], [1.9, 5.7, 17.72], [1.9, 3.8, 18.87], [-0.0, 5.7, 21.34], [-0.0, 3.8, 22.49], [1.9, 5.7, 22.49], [1.9, 3.8, 23.64], [-0.02, 5.64, 26.37], [-0.17, 3.74, 27.38], [1.85, 5.87, 27.38], [-5.68, 7.61, 29.42], [-3.8, 1.9, 6.89], [-0.01, 7.6, 8.06], [-1.9, 1.9, 8.06], [1.89, 7.6, 9.21], [-0.0, 9.49, 11.8], [-0.0, 7.59, 12.95], [-1.9, 1.9, 12.95], [1.9, 7.59, 14.1], [-0.0, 9.49, 16.57], [-0.0, 7.59, 17.72], [-1.9, 1.9, 17.72], [1.9, 7.59, 18.87], [-0.0, 9.49, 21.34], [-0.0, 7.59, 22.49], [-1.9, 1.9, 22.49], [1.9, 7.59, 23.64], [0.0, 9.49, 26.35], [-0.09, 7.62, 27.55], [-1.93, 1.81, 27.54], [1.85, 7.56, 28.57], [-1.88, 5.71, 41.11], [0.98, 6.66, 41.08], [-0.92, 7.61, 39.15], [0.03, 4.76, 39.15], [-1.87, 5.71, 37.12], [0.98, 6.66, 37.13], [-0.91, 7.61, 35.13], [0.02, 4.75, 35.16], [-1.88, 5.71, 33.19], [1.0, 6.66, 33.13], [-0.98, 7.61, 31.17], [-0.0, 4.84, 31.24], [-3.77, 1.91, 41.11], [-0.92, 2.86, 41.08], [-2.82, 3.81, 39.15], [-1.87, 0.97, 39.15], [-3.77, 1.91, 37.12], [-0.92, 2.86, 37.13], [-2.84, 3.8, 35.13], [-1.88, 0.98, 35.13], [-3.77, 1.91, 33.11], [-0.93, 2.88, 33.13], [-2.77, 3.82, 31.17], [1.93, 8.5, 31.17], [-5.67, 7.61, 41.11], [-2.82, 8.56, 41.08], [-4.72, 9.51, 39.15], [-3.77, 6.66, 39.15], [-5.67, 7.61, 37.12], [-2.82, 8.56, 37.13], [2.86, 5.72, 35.16], [-3.76, 6.67, 35.16], [-5.67, 7.61, 33.24], [-2.82, 8.54, 33.13], [-4.64, 9.53, 31.24], [-3.74, 6.58, 31.23], [-7.57, 3.81, 41.11], [-4.72, 4.76, 41.08], [-6.62, 5.71, 39.15], [-5.67, 2.86, 39.15], [-7.57, 3.81, 37.12], [-4.72, 4.76, 37.13], [-6.61, 5.7, 35.16], [-5.66, 2.85, 35.13], [-7.57, 3.81, 33.19], [-4.74, 4.76, 33.13], [0.89, 1.88, 31.24], [-5.67, 2.91, 31.17]], "relaxed_positions_A": [[-3.8, 5.7, 6.89], [-3.8, 3.8, 8.06], [-1.9, 5.7, 8.06], [-1.9, 3.8, 9.21], [-3.8, 5.7, 11.8], [-3.8, 3.8, 12.95], [-1.9, 5.7, 12.95], [-1.9, 3.8, 14.1], [-3.8, 5.7, 16.57], [-3.8, 3.8, 17.72], [-1.9, 5.7, 17.72], [-1.9, 3.8, 18.87], [-3.8, 5.7, 21.34], [-3.8, 3.8, 22.49], [-1.9, 5.7, 22.49], [-1.9, 3.8, 23.64], [-3.8, 5.77, 26.28], [-3.73, 3.77, 27.38], [-1.89, 5.7, 27.54], [-1.89, 3.76, 28.46], [-3.8, 9.5, 6.89], [-3.8, 7.6, 8.06], [-1.9, 9.5, 8.06], [-1.9, 7.6, 9.21], [-3.8, 9.49, 11.8], [-3.8, 7.59, 12.95], [-1.9, 9.49, 12.95], [-1.9, 7.59, 14.1], [-3.8, 9.49, 16.57], [-3.8, 7.59, 17.72], [-1.9, 9.49, 17.72], [-1.9, 7.59, 18.87], [-3.8, 9.49, 21.34], [-3.8, 7.59, 22.49], [-1.9, 9.49, 22.49], [-1.9, 7.59, 23.64], [-3.86, 9.49, 26.28], [-3.65, 7.65, 27.35], [-1.86, 9.56, 27.38], [-1.89, 7.64, 28.46], [-0.0, 1.9, 6.89], [-0.01, 0.0, 8.06], [-5.7, 5.7, 8.06], [-5.7, 3.8, 9.21], [0.0, 1.9, 11.8], [0.0, 0.0, 12.95], [-5.7, 5.7, 12.95], [-5.7, 3.8, 14.1], [0.0, 1.9, 16.57], [0.0, 0.0, 17.72], [-5.7, 5.7, 17.72], [-5.7, 3.8, 18.87], [0.0, 1.9, 21.34], [0.0, 0.0, 22.49], [-5.7, 5.7, 22.49], [-5.7, 3.8, 23.64], [0.07, 1.9, 26.28], [-7.59, 3.8, 27.54], [-5.64, 5.55, 27.34], [-5.65, 3.8, 28.46], [-0.0, 5.7, 6.89], [-0.01, 3.8, 8.06], [1.89, 5.7, 8.06], [1.89, 3.8, 9.21], [0.0, 5.7, 11.8], [0.0, 3.8, 12.95], [1.9, 5.7, 12.95], [1.9, 3.8, 14.1], [0.0, 5.7, 16.57], [0.0, 3.8, 17.72], [1.9, 5.7, 17.72], [1.9, 3.8, 18.87], [0.0, 5.7, 21.34], [0.0, 3.8, 22.49], [1.9, 5.7, 22.49], [1.9, 3.8, 23.64], [0.01, 5.63, 26.28], [-0.14, 3.75, 27.34], [1.85, 5.84, 27.34], [-5.68, 7.6, 29.29], [-3.8, 1.9, 6.89], [-0.01, 7.6, 8.06], [-1.9, 1.9, 8.06], [1.89, 7.6, 9.21], [0.0, 9.49, 11.8], [0.0, 7.59, 12.95], [-1.9, 1.9, 12.95], [1.9, 7.59, 14.1], [0.0, 9.49, 16.57], [0.0, 7.59, 17.72], [-1.9, 1.9, 17.72], [1.9, 7.59, 18.87], [0.0, 9.49, 21.34], [0.0, 7.59, 22.49], [-1.9, 1.9, 22.49], [1.9, 7.59, 23.64], [0.01, 9.49, 26.18], [-0.06, 7.63, 27.38], [-1.92, 1.84, 27.38], [1.86, 7.6, 28.46], [-1.88, 5.71, 41.12], [0.97, 6.66, 41.1], [-0.93, 7.61, 39.17], [0.02, 4.76, 39.17], [-1.88, 5.7, 37.14], [0.97, 6.66, 37.15], [-0.92, 7.61, 35.12], [0.01, 4.75, 35.17], [-1.88, 5.7, 33.13], [0.99, 6.65, 33.11], [-0.98, 7.57, 31.09], [0.06, 4.81, 31.2], [-3.78, 1.91, 41.12], [-0.93, 2.86, 41.1], [-2.83, 3.81, 39.17], [-1.88, 0.96, 39.17], [-3.78, 1.91, 37.14], [-0.93, 2.86, 37.15], [-2.84, 3.8, 35.12], [-1.88, 0.97, 35.12], [-3.78, 1.91, 33.05], [-0.93, 2.88, 33.12], [-2.78, 3.83, 31.09], [1.95, 8.5, 31.09], [-5.68, 7.6, 41.12], [-2.83, 8.56, 41.1], [-4.73, 9.5, 39.17], [-3.78, 6.66, 39.17], [-5.68, 7.6, 37.14], [-2.83, 8.55, 37.15], [2.86, 5.72, 35.17], [-3.77, 6.66, 35.17], [-5.68, 7.6, 33.22], [-2.84, 8.53, 33.12], [-4.67, 9.46, 31.2], [-3.82, 6.6, 31.2], [-7.58, 3.81, 41.12], [-4.73, 4.76, 41.1], [-6.63, 5.71, 39.17], [-5.68, 2.86, 39.17], [-7.58, 3.81, 37.14], [-4.73, 4.76, 37.15], [-6.62, 5.69, 35.17], [-5.67, 2.85, 35.12], [-7.58, 3.81, 33.13], [-4.75, 4.76, 33.12], [0.91, 1.95, 31.2], [-5.71, 2.91, 31.09]], "largest_force_eV_per_A": 0.024}, "notes_on_the_results": {"warnings": ["r²SCAN all but closes SnO's gap, so its edges are less sure.", "The Fermi level has reached r²SCAN's own conduction band, whose carriers hold it back, so the barriers are less sure. The edges are read just behind the relaxed atoms.", "A negative barrier's size isn't reliable, since the edges were corrected after the charge had settled, and the k-mesh misses the band's extremum. It means that there is little or no barrier, and that the other is about the gap."]}, "run_times": ["structure search with the learned potential PET-MAD and D3 (148 atoms): 289 s on 16 vCPUs (AMD EPYC).", "r²SCAN+rVV10 potentials and edges of a bulk crystal in our DFT code (4 atoms): 7 s on 16 vCPUs (Intel Xeon).", "HSE06 band edges of a bulk crystal in our DFT code (4 atoms): 8 s on 16 vCPUs (AMD EPYC).", "r²SCAN+rVV10 relaxation of a slab in our DFT code, 5 runs (48 to 148 atoms): 24 to 337 s each on 16 vCPUs (Intel Xeon).", "r²SCAN+rVV10 single point of a slab in our DFT code, 5 runs (48 to 148 atoms): 13 to 561 s each on 16 vCPUs (AMD EPYC, Intel Xeon)."]}